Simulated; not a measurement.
{"formula": "Ba2InAlO5", "space_group": "Imma", "property": "band gap", "method": {"name": "HSE06, without phonons or spin–orbit coupling, but for the values that name the coupling", "program": "dft", "known_error": "In our tests on 31 oxides and halides of Zn, Cd, Ga, In, Ge, Sn or Sb, HSE06's gap was nearly always narrower than the measured one, by 0.55 eV on average."}, "notes": ["Coordinates of k are in the reciprocal axes of the conventional cell."], "caution": "The crystal's structure or ground state is in some doubt; see the notes after the results.", "structure": {"cell": {"a": 5.86, "b": 15.33, "c": 6.135}, "sites": [["Ba", "8h", 0, 0.1199, 0.5138], ["In", "4a", 0, 0, 0], ["Al", "4e", 0, 0.25, 0.0803], ["O", "4c", 0.25, 0.25, 0.25], ["O", "8g", 0.25, 0.0098, 0.25], ["O", "8h", 0, 0.1504, 0.9407]], "relaxed_in": "r²SCAN", "starting_structure": "a guess, made by putting other elements into another crystal's structure, and relaxing or resizing it with learned potentials"}, "values": {"band_gap_eV": 3.25, "gap_type": "direct", "valence_top_at": "Γ", "conduction_bottom_at": "Γ", "least_direct_gap_eV": 3.25, "band_gap_with_spin_orbit_eV": 3.25}, "ground_state": {"method": "r²SCAN", "program": "dft", "energy_above_hull_meV_per_atom": 0, "band_gap_eV": 2.44, "magnetic_order": "none"}, "notes_on_the_results": {"notes": ["The valence bands are as high at the zone-boundary point k = (0, 1, 0), to within 0.01 eV.", "Spin–orbit coupling doesn't change the gap in r²SCAN on this structure, and so is taken not to change HSE06's.", "The remaining notes are on the crystal's structure and ground state.", "Learned potentials relaxed some other structures of this formula and put them higher, and DFT didn't calculate them, so one may still be lower."]}, "run_times": {"this_property": ["HSE06 single point (18 atoms, 32 k-points): 16 s on 16 vCPUs (AMD EPYC).", "r²SCAN+SOC single point with band energies (18 atoms, 32 k-points, with a search for the band edges over many further k-points): 24 s on 16 vCPUs (AMD EPYC).", "Together these used 11 vCPU-minutes.", "Of these, the runs added for a study of the band edges with spin–orbit coupling (methods run: r²SCAN+SOC) used 6.4 vCPU-minutes.", "A calculation may also rest on runs that weren't added for it."]}}